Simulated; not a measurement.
{"series": "Clusters of 4 atoms on Ru(0001), with a full layer of H in fcc hollows", "what_changes": "the metal", "about": "These values are gathered from the members' own records, and the series may have further members that aren't given here. A pair of members is compared in the methods that have both. The methods disagree on it if two put it in opposite orders, each by more than any stated margin, and it's otherwise too close to tell if one is within that margin. Signs are counted likewise. A percentage is null where the mean size is within the margin. Agreement between methods doesn't show that they're right.", "quantities": [{"quantity": "heaped less flat, for the whole cluster (positive if flat is lower), in eV", "methods_and_checks": ["Slab DFT in our DFT code, on the lowest flat and heaped clusters that a search with learned potentials and DFT found. Each semilocal method relaxed those, and any hybrid's or VASP's values are single points. A positive binding is a gain. One that breaks or much stretches a bond of the slab counts as reacted, and is used only where no other was found, or where most clusters react. A cluster is heaped if an atom sits on top of others, or stands over 1.2 Å above one and clearly further from the slab, so an upright one counts. Any other is called flat, and can be tilted, puckered or even three-dimensional. Either may be a saddle. This method missed our own marks against measurements. In r²SCAN+rVV10, dimers' binding on metals had a median error of 47% (0.09 eV; always guessing the measured median gives 34%), too strong in 6 of 14, with the right sign in 10 of 11 changes over 0.1 eV. Lone atoms' binding, nearly all on metals, had a median error of 26% (0.53 eV; always guessing the measured median gives 15%), too strong in 21 of 26, with the right sign in 48 of 62 changes over 0.1 eV. Whether the flat cluster of six is the lower gave the observed wetting in 50 of 59 pairs, and wrongly said 'wets' in 9 and 'does not wet' in 0, while guessing that metals alone are wetted gets 50. No nitride, silica or passivated face was among these. The search can miss a form's lowest cluster, and the slab, its mesh or a sheet's cell can be too small. A search of twice the effort from another seed, on 25 random pairs whose surface mostly stays intact, ended over 0.1 eV lower for 8 of 129 structures and as much higher for 1 (by at most 1.2 eV, or 11% of that one's binding against free atoms). It found 6 forms that the first hadn't, and missed 3. With a denser mesh (and a metal one layer thicker) or a wider sheet, the binding per atom of 12 clusters of four against free atoms moved by at most 0.09 eV (2%). Heaped less flat moved by at most 0.11 eV (10% of its mean size), but for one case whose new search missed the lowest heap, by 2.0 eV."], "members": [{"member": "Ag", "r²SCAN+rVV10": -0.2, "RPBE": -0.53, "PBEsol": -0.22}, {"member": "Al", "note": "A reacted structure lies 0.7 eV lower in r²SCAN+rVV10. Its own record lists doubts.", "r²SCAN+rVV10": 0.33, "RPBE": 0.16, "PBEsol": 0.47}, {"member": "Au", "note": "Its own record lists doubts.", "r²SCAN+rVV10": -0.44, "RPBE": -0.77, "PBEsol": -0.41}, {"member": "Bi", "note": "Its own record lists doubts.", "r²SCAN+rVV10": 1.54, "RPBE": 0.92, "PBEsol": 1.5}, {"member": "Cu", "note": "A reacted structure lies 0.4 eV lower in r²SCAN+rVV10. Its own record lists doubts.", "r²SCAN+rVV10": -0.04, "RPBE": -0.38, "PBEsol": -0.03}, {"member": "In", "r²SCAN+rVV10": 0.32, "RPBE": 0.19, "PBEsol": 0.25}, {"member": "Mg", "r²SCAN+rVV10": 0.95, "RPBE": 0.72, "PBEsol": 1.06}, {"member": "Mn", "note": "A reacted structure lies 1.1 eV lower in r²SCAN+rVV10. Its own record lists doubts.", "r²SCAN+rVV10": 1.02, "RPBE": 0.53, "PBEsol": 0.74}, {"member": "Sb", "note": "Its own record lists doubts.", "r²SCAN+rVV10": 1.83, "RPBE": 1.44, "PBEsol": 1.88}, {"member": "Sn", "note": "Its own record lists doubts.", "r²SCAN+rVV10": 1.9, "RPBE": 1.45, "PBEsol": 1.96}, {"member": "Zn", "note": "Its own record lists doubts.", "r²SCAN+rVV10": 0.38, "RPBE": 0.03, "PBEsol": 0.46}], "agreement": {"margin": 0.05, "all methods": {"on_each_member's_sign": {"agree": 9, "disagree": 0, "too_close_to_tell": 2}, "on_each_pair's_order": {"agree": 50, "disagree": 2, "too_close_to_tell": 3}}, "RPBE against r²SCAN+rVV10": {"on_each_member's_sign": {"agree": 9, "disagree": 0, "too_close_to_tell": 2}, "on_each_pair's_order": {"agree": 50, "disagree": 2, "too_close_to_tell": 3}, "mean_difference": -0.348, "mean_absolute_difference_as_percent_of_the_mean_size": 42.8, "mean_absolute_difference_in_changes_between_members_as_percent_of_their_mean_size": 17.0}, "PBEsol against r²SCAN+rVV10": {"on_each_member's_sign": {"agree": 10, "disagree": 0, "too_close_to_tell": 1}, "on_each_pair's_order": {"agree": 52, "disagree": 1, "too_close_to_tell": 2}, "mean_difference": 0.00636, "mean_absolute_difference_as_percent_of_the_mean_size": 9.9, "mean_absolute_difference_in_changes_between_members_as_percent_of_their_mean_size": 12.7}}}, {"quantity": "binding per atom, against lone adatoms, in eV", "methods_and_checks": ["Slab DFT in our DFT code, on the lowest flat and heaped clusters that a search with learned potentials and DFT found. Each semilocal method relaxed those, and any hybrid's or VASP's values are single points. A positive binding is a gain. One that breaks or much stretches a bond of the slab counts as reacted, and is used only where no other was found, or where most clusters react. A cluster is heaped if an atom sits on top of others, or stands over 1.2 Å above one and clearly further from the slab, so an upright one counts. Any other is called flat, and can be tilted, puckered or even three-dimensional. Either may be a saddle. This method missed our own marks against measurements. In r²SCAN+rVV10, dimers' binding on metals had a median error of 47% (0.09 eV; always guessing the measured median gives 34%), too strong in 6 of 14, with the right sign in 10 of 11 changes over 0.1 eV. Lone atoms' binding, nearly all on metals, had a median error of 26% (0.53 eV; always guessing the measured median gives 15%), too strong in 21 of 26, with the right sign in 48 of 62 changes over 0.1 eV. Whether the flat cluster of six is the lower gave the observed wetting in 50 of 59 pairs, and wrongly said 'wets' in 9 and 'does not wet' in 0, while guessing that metals alone are wetted gets 50. No nitride, silica or passivated face was among these. The search can miss a form's lowest cluster, and the slab, its mesh or a sheet's cell can be too small. A search of twice the effort from another seed, on 25 random pairs whose surface mostly stays intact, ended over 0.1 eV lower for 8 of 129 structures and as much higher for 1 (by at most 1.2 eV, or 11% of that one's binding against free atoms). It found 6 forms that the first hadn't, and missed 3. With a denser mesh (and a metal one layer thicker) or a wider sheet, the binding per atom of 12 clusters of four against free atoms moved by at most 0.09 eV (2%). Heaped less flat moved by at most 0.11 eV (10% of its mean size), but for one case whose new search missed the lowest heap, by 2.0 eV."], "members": [{"member": "Ag", "r²SCAN+rVV10": 0.39, "RPBE": 0.37, "PBEsol": 0.4}, {"member": "Al", "note": "A reacted structure lies 0.7 eV lower in r²SCAN+rVV10. Its own record lists doubts.", "r²SCAN+rVV10": 0.49, "RPBE": 0.47, "PBEsol": 0.51}, {"member": "Au", "note": "Its own record lists doubts.", "r²SCAN+rVV10": 0.67, "RPBE": 0.57, "PBEsol": 0.65}, {"member": "Bi", "note": "The lone adatom has pushed an H beneath the metal's top layer. So a binding against lone adatoms counts that gain for every one of them, and doesn't say how atoms bind when they meet on the intact surface. Its own record lists doubts.", "r²SCAN+rVV10": -0.17, "RPBE": -0.18, "PBEsol": -0.14}, {"member": "Cu", "note": "A reacted structure lies 0.4 eV lower in r²SCAN+rVV10. Its own record lists doubts.", "r²SCAN+rVV10": 0.42, "RPBE": 0.44, "PBEsol": 0.42}, {"member": "In", "r²SCAN+rVV10": 0.06, "RPBE": -0.05, "PBEsol": 0.08}, {"member": "Mg", "r²SCAN+rVV10": 0.18, "RPBE": 0.23, "PBEsol": 0.16}, {"member": "Mn", "note": "A reacted structure lies 1.1 eV lower in r²SCAN+rVV10. Its own record lists doubts.", "r²SCAN+rVV10": 0.36, "RPBE": 0.38, "PBEsol": 0.44}, {"member": "Nb", "note": "A reacted structure lies 4.8 eV lower in r²SCAN+rVV10. Its own record lists doubts.", "r²SCAN+rVV10": 0.1, "RPBE": 0.22, "PBEsol": 0.07}, {"member": "Sb", "note": "The lone adatom has pushed an H beneath the metal's top layer. So a binding against lone adatoms counts that gain for every one of them, and doesn't say how atoms bind when they meet on the intact surface. Its own record lists doubts.", "r²SCAN+rVV10": -0.14, "RPBE": -0.14, "PBEsol": -0.09}, {"member": "Sn", "note": "The lone adatom has pushed an H beneath the metal's top layer. So a binding against lone adatoms counts that gain for every one of them, and doesn't say how atoms bind when they meet on the intact surface. Its own record lists doubts.", "r²SCAN+rVV10": 0.06, "RPBE": 0.01, "PBEsol": 0.09}, {"member": "Zn", "note": "Its own record lists doubts.", "r²SCAN+rVV10": 0.51, "PBEsol": 0.47}], "agreement": {"margin": 0.04, "all methods": {"on_each_member's_sign": {"agree": 10, "disagree": 1, "too_close_to_tell": 1}, "on_each_pair's_order": {"agree": 55, "disagree": 0, "too_close_to_tell": 11}}, "PBEsol against r²SCAN+rVV10": {"on_each_member's_sign": {"agree": 12, "disagree": 0}, "on_each_pair's_order": {"agree": 57, "disagree": 0, "too_close_to_tell": 9}, "mean_difference": 0.0108, "mean_absolute_difference_as_percent_of_the_mean_size": 9.9, "mean_absolute_difference_in_changes_between_members_as_percent_of_their_mean_size": 12.9}, "RPBE against r²SCAN+rVV10": {"on_each_member's_sign": {"agree": 9, "disagree": 1, "too_close_to_tell": 1}, "on_each_pair's_order": {"agree": 47, "disagree": 0, "too_close_to_tell": 8}, "mean_difference": -0.00909, "mean_absolute_difference_as_percent_of_the_mean_size": 17.1, "mean_absolute_difference_in_changes_between_members_as_percent_of_their_mean_size": 23.6}}}, {"quantity": "energy per atom over the bulk metal, in eV", "methods_and_checks": ["Slab DFT in our DFT code, on the lowest flat and heaped clusters that a search with learned potentials and DFT found. Each semilocal method relaxed those, and any hybrid's or VASP's values are single points. A positive binding is a gain. One that breaks or much stretches a bond of the slab counts as reacted, and is used only where no other was found, or where most clusters react. A cluster is heaped if an atom sits on top of others, or stands over 1.2 Å above one and clearly further from the slab, so an upright one counts. Any other is called flat, and can be tilted, puckered or even three-dimensional. Either may be a saddle. This method missed our own marks against measurements. In r²SCAN+rVV10, dimers' binding on metals had a median error of 47% (0.09 eV; always guessing the measured median gives 34%), too strong in 6 of 14, with the right sign in 10 of 11 changes over 0.1 eV. Lone atoms' binding, nearly all on metals, had a median error of 26% (0.53 eV; always guessing the measured median gives 15%), too strong in 21 of 26, with the right sign in 48 of 62 changes over 0.1 eV. Whether the flat cluster of six is the lower gave the observed wetting in 50 of 59 pairs, and wrongly said 'wets' in 9 and 'does not wet' in 0, while guessing that metals alone are wetted gets 50. No nitride, silica or passivated face was among these. The search can miss a form's lowest cluster, and the slab, its mesh or a sheet's cell can be too small. A search of twice the effort from another seed, on 25 random pairs whose surface mostly stays intact, ended over 0.1 eV lower for 8 of 129 structures and as much higher for 1 (by at most 1.2 eV, or 11% of that one's binding against free atoms). It found 6 forms that the first hadn't, and missed 3. With a denser mesh (and a metal one layer thicker) or a wider sheet, the binding per atom of 12 clusters of four against free atoms moved by at most 0.09 eV (2%). Heaped less flat moved by at most 0.11 eV (10% of its mean size), but for one case whose new search missed the lowest heap, by 2.0 eV."], "members": [{"member": "Ag", "r²SCAN+rVV10": 0.78, "RPBE": 0.53, "PBEsol": 0.72}, {"member": "Al", "note": "A reacted structure lies 0.7 eV lower in r²SCAN+rVV10. Its own record lists doubts.", "r²SCAN+rVV10": 0.24, "RPBE": 0.35, "PBEsol": 0.2}, {"member": "Au", "note": "Its own record lists doubts.", "r²SCAN+rVV10": 0.92, "RPBE": 0.61, "PBEsol": 0.81}, {"member": "Cu", "note": "A reacted structure lies 0.4 eV lower in r²SCAN+rVV10. Its own record lists doubts.", "r²SCAN+rVV10": 0.9, "RPBE": 0.71, "PBEsol": 0.84}, {"member": "Mg", "r²SCAN+rVV10": 0.01, "RPBE": 0.22, "PBEsol": 0.02}, {"member": "Nb", "note": "A reacted structure lies 4.8 eV lower in r²SCAN+rVV10. Its own record lists doubts.", "r²SCAN+rVV10": 1.45, "RPBE": 1.41, "PBEsol": 1.54}, {"member": "Zn", "note": "Its own record lists doubts.", "r²SCAN+rVV10": 0.47, "RPBE": 0.46, "PBEsol": 0.42}], "agreement": {"margin": 0.04, "all methods": {"on_each_member's_sign": {"agree": 6, "disagree": 0, "too_close_to_tell": 1}, "on_each_pair's_order": {"agree": 20, "disagree": 0, "too_close_to_tell": 1}}, "RPBE against r²SCAN+rVV10": {"on_each_member's_sign": {"agree": 6, "disagree": 0, "too_close_to_tell": 1}, "on_each_pair's_order": {"agree": 20, "disagree": 0, "too_close_to_tell": 1}, "mean_difference": -0.0686, "mean_absolute_difference_as_percent_of_the_mean_size": 23.5, "mean_absolute_difference_in_changes_between_members_as_percent_of_their_mean_size": 40.3}, "PBEsol against r²SCAN+rVV10": {"on_each_member's_sign": {"agree": 6, "disagree": 0, "too_close_to_tell": 1}, "on_each_pair's_order": {"agree": 20, "disagree": 0, "too_close_to_tell": 1}, "mean_difference": -0.0314, "mean_absolute_difference_as_percent_of_the_mean_size": 8.8, "mean_absolute_difference_in_changes_between_members_as_percent_of_their_mean_size": 12.4}}}]}